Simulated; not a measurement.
{"reaction": "TaI5 + GeH2 → Ta(GeH2I)I4", "what": "Insertion in the gas: GeH2 inserts into the Ta–I bond.", "about": "One reaction of two uncharged molecules in the gas. The first is a precursor for atomic layer or chemical vapour deposition, a fragment of one or the product of its earlier exchanges, and the other a co-reactant, etchant, by-product or radical that it may meet. Such reactions run where doses overlap, and are only analogues of those on a surface. The reaction was listed by rule, so the same pair may react faster in another way, and its molecules may never have been made. Each is taken as a monomer, though some, such as BH3 and many of Al's, dimerise. Formulas show which atoms are joined, and no multiple bonds.", "method": {"program": "PySCF 2.15.1, in Gaussian basis sets with density fitting. Elements beyond Kr have scalar-relativistic core potentials, and lighter ones no relativity.", "search": "The learned potential OrbMol-v2 searched each molecule's shapes, conformers and spins. It sought the path from random guesses with the bonds half made, and by drawing the free molecules together, and followed each saddle down on both sides. Isomers of one complex are taken to interconvert freely.", "structures": "The lowest few forms of each molecule and the lowest path's saddles were relaxed in ωB97X-D3(BJ), in def2-TZVP with def2-SVP on C and H. So were that path's intermediates, and the reactants' complex and the deepest one where the potential binds them by over 34 kJ/mol, in one whole spin. That functional also gave the harmonic vibrations (by finite differences), the dipoles, the Mayer bond orders and the Hirshfeld charges, whose free atoms are spherical, spin-restricted Hartree–Fock ones.", "energies": "Single points on those structures in def2-TZVPD, with no counterpoise correction. ωB97M-V is the main method, and each molecule has the spin that is lowest in it. Open shells are unrestricted, and so is a singlet saddle, pair's complex or molecule with a partly filled d shell, where ωB97X-D3(BJ) finds that lower. Those states were tested for stability only in that functional, from which the others start. The d⁰ molecules of Cr, Ru and Os were tested too, unless a doubt says otherwise, but are taken as open shells only where all four functionals prefer that by 8 kJ/mol or more, since exact exchange favours it. Other singlet molecules are restricted and untested. r²SCAN has no exact exchange, and usually puts barriers too low. Spin–orbit coupling is left out, but for the levels of free O, OH and halogen atoms, which are from separate first-order PBE0 runs in our DFT code.", "CCSD(T)": "On restricted Hartree–Fock orbitals with a frozen core, in def2-TZVPP, plus MP2's change on going to def2-QZVPP. It isn't extrapolated to a complete basis. Transition metals' outer s and p shells, and the d shells of Ga to Br and In to I, are correlated in these valence bases with no counterpoise correction, which overbinds their saddles and complexes (by up to 26 kJ/mol, or 39%, in a few tests in MP2).", "thermal_terms": "Ideal gases at 1 bar, of rigid rotors with unscaled harmonic vibrations, each in one conformer. The entropy of modes under about 100 cm⁻¹ is damped by Grimme's formula. All the methods share these terms.", "rates": "Transition-state theory from the free reactants over each saddle, with Eckart's tunnelling. That is in series with their meeting, as hard spheres 5 Å across, and with the products' parting, by detailed balance with such a meeting (or for a single product, with its falling apart at kT/h). They're forward rates, in the limit of high pressure, with any complex in a steady state. An error of 10 kJ/mol changes one eightfold at 300 °C. The shared entropies' error can be tenfold too, and isn't in the spread."}, "known_errors": ["Against measurements on small molecules, ωB97M-V missed three of our five marks. Its reaction enthalpies are off by 7 kJ/mol on average (8%) in 27 cases with no transition metal, which passed, and by 20 (24%) in 14 with one, which missed. Its 16 rates of abstraction are off threefold on average, which passed. Its 12 other rates are off twentyfold, and their changes between like cases by 106%, which missed. The worst are its only two of transition metals: Ti(NMe2)4 with NH3 is ten million times too slow, for no known reason, and Fe(CO)4 with H2, which changes spin, 20,000 times too fast. Its 20 activation energies are off by 7 kJ/mol (42%), which missed. In that order CCSD(T), which lacks that Ti case, is off by 6%, 16%, elevenfold, eightfold and 21%. Four more cases have no calculated rate. Nearly all the rates are of silanes and germanes, and none is of Mo, W, Ru, Rh or Ir, nor of an exchange between centres, a silylation, an addition to an oxo or a transfer of O.", "In 47 random cases with a rate, most of them small, a separate search from other random starts gave one over ten times higher in 1 (2%), by 300,000 times, and over ten times lower in 2.", "DFT refines only the potential's lowest saddle for a stage, unless that fails. "], "molecules": {"TaI5": {"spin": "singlet", "reacting_bonds": ["Ta–I 2.61 Å, order 1.26"], "charges_e": ["Ta +0.34"], "dipole_D": 0.01, "symmetry_number": 6}, "GeH2": {"spin": "singlet", "dipole_D": 0.05, "symmetry_number": 2}, "Ta(GeH2I)I4": {"spin": "singlet", "reacting_bonds": ["Ta–Ge 2.61 Å, order 0.86", "Ge–I 2.57 Å, order 0.80"], "charges_e": ["Ta +0.25", "Ge +0.14"], "dipole_D": 1.38, "symmetry_number": 1}}, "the_parted_bond_in_the_product": "Ta–I 2.94 Å, order 0.57", "reaction_enthalpy_at_298_K_kJ_mol": {"ωB97M-V": -181.8, "PW6B95-D3(BJ)": -190.0, "PBE0-D3(BJ)": -195.0, "r²SCAN-D4": -183.2, "CCSD(T)": -193.6, "range": "13.2 kJ/mol, 7% of their mean size", "signs": "agree"}, "of_which_zero_point_kJ_mol": 14.5, "reaction_entropy_at_298_K_J_mol_K": -163.5, "ωB97M-V_reaction_free_energy_at_1_bar_kJ_mol": {"100 °C": -120.4, "200 °C": -103.6, "300 °C": -87.0, "400 °C": -70.4}, "paths": [{"whole_spin": "singlet", "tries": 64, "path": "The lowest found. A lower one may exist.", "stages": [{"no_saddle_in_DFT": "On the potential the free reactants can fall together into the product with no barrier. ωB97X-D3(BJ) single points at 19 places on that approach, from +9 to -236 kJ/mol over those molecules in their lowest spins, rise by 8 kJ/mol, so there may be a barrier of up to about that, but a search from their top found no saddle of this reaction."}], "lowest_complexes_found": [{"what": "the reactants' complex", "enthalpy_over_the_free_reactants_at_298_K_kJ_mol": {"ωB97M-V": -129.8, "PW6B95-D3(BJ)": -145.6, "PBE0-D3(BJ)": -144.0, "r²SCAN-D4": -135.2, "range": "15.8 kJ/mol, 11% of their mean size", "signs": "agree"}, "entropy_at_298_K_J_mol_K": -156.6, "parting": ["Ta–I 2.82 Å, order 0.73"], "forming": ["Ta–Ge 3.28 Å, order 0.24", "Ge–I 2.67 Å, order 0.68"], "other_bonds_between_the_two": ["Ta–H 1.92 Å, order 0.44"], "charge_on_the_first_reactants_atoms_e": 0.04}]}], "rates": {"no_saddle": "The methods enter only by the reaction's free energy, so their agreement says nothing of the rate's error.", "°C": [100, 200, 300, 400], "log10_rate_constant_cm3_per_molecule_and_s": {"hard spheres": [-9.6, -9.5, -9.5, -9.4]}, "ωB97M-V_log10_chance_per_collision": [0.0, 0.0, 0.0, 0.0], "ωB97M-V_limited_at_300_°C_by": "the reactants' meeting, so this is only a ceiling, and the need to line up can make the real rate far lower"}, "doubts": ["A single product has to lose its energy in collisions, so at a reactor's low pressure the rate can be far lower, or the product may fall apart in another way.", "Some of these results are doubtful; see the notes after them."], "notes_on_the_results": {"doubts": ["A stage of the singlet path has no saddle in DFT, and its rate takes that stage to be no bottleneck.", "In the product the parted bond is only 0.33 Å longer than it was, so some of it remains, as a bridge or as in a σ complex."]}, "run_times": ["search over shapes, conformers and spins, with the learned potential OrbMol-v2, 3 runs (3 to 9 atoms): 9 to 25 s each on 4 vCPUs (AMD EPYC, Intel Xeon).", "ωB97X-D3(BJ) relaxations and vibrations, and single points in four functionals, in PySCF (6 atoms): 1,069 s on 8 vCPUs (AMD EPYC).", "ωB97X-D3(BJ) relaxations and vibrations, and single points in four functionals, in PySCF (3 atoms): 19 s on 4 vCPUs (AMD EPYC).", "ωB97X-D3(BJ) relaxations and vibrations, and single points in four functionals, in PySCF (9 atoms): 2,022 s on 16 vCPUs (AMD EPYC).", "search for a reaction's path, with the learned potential OrbMol-v2 (9 atoms): 144 s on 16 vCPUs (AMD EPYC).", "ωB97X-D3(BJ) single points along a path, and a saddle search from its top, in PySCF (9 atoms): 3,696 s on 16 vCPUs (Intel Xeon).", "ωB97X-D3(BJ) relaxation of a complex, its vibrations, and single points in four functionals, in PySCF (9 atoms): 2,254 s on 16 vCPUs (Intel Xeon).", "CCSD(T) in a triple-zeta basis, and MP2 in that and a quadruple-zeta one, in PySCF, 2 runs (6 to 9 atoms): 3,998 to 19,306 s each on 32 vCPUs (AMD EPYC).", "CCSD(T) in a triple-zeta basis, and MP2 in that and a quadruple-zeta one, in PySCF (3 atoms): 7 s on 4 vCPUs (AMD EPYC)."]}